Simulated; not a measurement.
{"solid": "Rh3P2", "about": "A crystal that was tested as a rival to conductors in their atomic layer deposition. It may be unstable, or no solid at these temperatures. It was relaxed from a database's structure, with no shaking. No other forms were searched, so this needn't be the lowest or the usual one.", "method": "Plane-wave PAW DFT, with no Hubbard U or spin–orbit coupling. rev-vdW-DF2 made the structures, and the other functionals are single points on those. Each energy had a search for lower electronic states, and is extrapolated to no smearing. optB88-vdW is close kin to rev-vdW-DF2, so their agreement shows little, and RPBE has no dispersion, which leaves layered and molecular crystals strained or unbound. Every functional's thermal terms come from rev-vdW-DF2's harmonic phonons (by phonopy), at a fixed volume, with no electronic, magnetic or configurational entropy. Melting, sublimation and other changes of phase are ignored.", "lab_check": "This sort of solid hasn't been checked against measurements here.", "formation_in_eV_an_atom": {"from": "solid Rh and black phosphorus", "static_energy": {"rev-vdW-DF2": -0.662, "r²SCAN+rVV10": -0.756, "optB88-vdW": -0.623, "RPBE": -0.68}, "agreement_on_that": "The methods agree on the sign, and range over 0.13 eV an atom, or 20% of their mean.", "enthalpy_at_298_K": {"rev-vdW-DF2": -0.663, "r²SCAN+rVV10": -0.757, "optB88-vdW": -0.624, "RPBE": -0.68}, "free_energy_at_200_°C": {"rev-vdW-DF2": -0.672, "r²SCAN+rVV10": -0.766, "optB88-vdW": -0.633, "RPBE": -0.689}, "free_energy_at_300_°C": {"rev-vdW-DF2": -0.674, "r²SCAN+rVV10": -0.768, "optB88-vdW": -0.635, "RPBE": -0.692}, "free_energy_at_400_°C": {"rev-vdW-DF2": -0.676, "r²SCAN+rVV10": -0.77, "optB88-vdW": -0.637, "RPBE": -0.694}}, "in_rev-vdW-DF2": {"space_group": "P-4m2 (115)", "volume_in_Å³_an_atom": 14.01, "shortest_distances_in_Å": {"P–P": 3.349, "P–Rh": 2.313, "Rh–Rh": 2.845}, "structure": {"cell": {"a_Å": 3.349, "b_Å": 3.349, "c_Å": 6.244, "alpha": 90.0, "beta": 90.0, "gamma": 90.0}, "fractional_positions": "P 0.5000 0.0000 0.2556; P 0.0000 0.5000 0.7444; Rh 0.0000 0.0000 0.0000; Rh 0.5000 0.0000 0.6316; Rh 0.0000 0.5000 0.3684"}, "phonons": {"atoms_in_the_supercell": 40, "highest_in_cm⁻¹_with_no_LO–TO_splitting": 406, "zero_point_energy_in_eV_an_atom": 0.038, "entropy_at_298_K_in_J/K_a_mole_of_formula_units": 151.0}}, "doubts": ["Some of these results are doubtful; see the notes after them."], "notes_on_the_results": {"doubts": ["1.1% of its modes are imaginary, down to 76i cm⁻¹, so either this structure would distort or the supercell or its k-mesh is too small. They count as 50 cm⁻¹, which makes its entropy doubtful."]}, "run_times": ["rev-vdW-DF2 relaxation of a crystal (5 atoms): 8 s on 16 vCPUs (AMD EPYC).", "rev-vdW-DF2 single point, with a search for lower electronic states (5 atoms): 18 s on 16 vCPUs (AMD EPYC).", "r²SCAN+rVV10 single point, with a search for lower electronic states (5 atoms): 18 s on 16 vCPUs (AMD EPYC).", "optB88-vdW single point, with a search for lower electronic states (5 atoms): 12 s on 16 vCPUs (AMD EPYC).", "RPBE single point, with a search for lower electronic states (5 atoms): 12 s on 16 vCPUs (AMD EPYC).", "rev-vdW-DF2 forces for phonopy's finite displacements, in the DFT code (40 atoms): 53 s on 16 vCPUs (AMD EPYC)."]}